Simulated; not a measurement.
{"series": "Reactions of MoH3Cl in the gas: exchange at Mo–Cl", "what_changes": "the other molecule", "about": "These values are gathered from the members' own records, and the series may have further members that aren't given here. A pair of members is compared in the methods that have both. The methods disagree on it if two put it in opposite orders, each by more than any stated margin, and it's otherwise too close to tell if one is within that margin. Signs are counted likewise. A percentage is null where the mean size is within the margin. Agreement between methods doesn't show that they're right.", "quantities": [{"quantity": "the reaction's enthalpy at 298 K, in kJ/mol", "methods_and_checks": ["Single points in def2-TZVPD in PySCF, on ωB97X-D3(BJ) structures (or in a few cases ωB97X-V's) that the learned potential OrbMol-v2 proposed, with harmonic thermal terms. Each is one reaction of free molecules in the gas, which was listed by rule, and the pair may react faster in another way. Against measurements on small molecules, ωB97M-V missed three of our five marks. Its reaction enthalpies are off by 7 kJ/mol on average (8%) in 27 cases with no transition metal, which passed, and by 20 (24%) in 14 with one, which missed. Its 16 rates of abstraction are off threefold on average, which passed. Its 12 other rates are off twentyfold, and their changes between like cases by 106%, which missed. The worst are its only two of transition metals: Ti(NMe2)4 with NH3 is ten million times too slow, for no known reason, and Fe(CO)4 with H2, which changes spin, 20,000 times too fast. Its 20 activation energies are off by 7 kJ/mol (42%), which missed. In that order CCSD(T), which lacks that Ti case, is off by 6%, 16%, elevenfold, eightfold and 21%. Four more cases have no calculated rate. Nearly all the rates are of silanes and germanes, and none is of Mo, W, Ru, Rh or Ir, nor of an exchange between centres, a silylation, an addition to an oxo or a transfer of O."], "members": [{"member": "MoH3Cl + AlH3 → MoH4 + AlH2Cl (MoH3Cl as a triplet) (MoH4 as a triplet)", "note": "Its own record has doubts.", "ωB97M-V": -6.1, "PW6B95-D3(BJ)": -2.8, "PBE0-D3(BJ)": -4.4, "r²SCAN-D4": -5.3}, {"member": "MoH3Cl + H2 → MoH4 + HCl (MoH3Cl as a triplet) (MoH4 as a triplet)", "ωB97M-V": 144.7, "PW6B95-D3(BJ)": 150.6, "PBE0-D3(BJ)": 145.1, "r²SCAN-D4": 153.8}, {"member": "MoH3Cl + SiH4 → MoH4 + SiH3Cl (MoH3Cl as a triplet) (MoH4 as a triplet)", "ωB97M-V": 70.2, "PW6B95-D3(BJ)": 74.5, "PBE0-D3(BJ)": 72.0, "r²SCAN-D4": 74.8}], "agreement": {"margin": 4.0, "all methods": {"on_each_member's_sign": {"agree": 2, "disagree": 0, "too_close_to_tell": 1}, "on_each_pair's_order": {"agree": 3, "disagree": 0}}, "PW6B95-D3(BJ) against ωB97M-V": {"on_each_member's_sign": {"agree": 2, "disagree": 0, "too_close_to_tell": 1}, "on_each_pair's_order": {"agree": 3, "disagree": 0}, "mean_difference": 4.5, "mean_absolute_difference_as_percent_of_the_mean_size": 6.1, "mean_absolute_difference_in_changes_between_members_as_percent_of_their_mean_size": 1.7}, "PBE0-D3(BJ) against ωB97M-V": {"on_each_member's_sign": {"agree": 3, "disagree": 0}, "on_each_pair's_order": {"agree": 3, "disagree": 0}, "mean_difference": 1.3, "mean_absolute_difference_as_percent_of_the_mean_size": 1.8, "mean_absolute_difference_in_changes_between_members_as_percent_of_their_mean_size": 0.9}, "r²SCAN-D4 against ωB97M-V": {"on_each_member's_sign": {"agree": 3, "disagree": 0}, "on_each_pair's_order": {"agree": 3, "disagree": 0}, "mean_difference": 4.83, "mean_absolute_difference_as_percent_of_the_mean_size": 6.6, "mean_absolute_difference_in_changes_between_members_as_percent_of_their_mean_size": 5.5}}}, {"quantity": "the enthalpy of the fastest path's highest saddle over the free reactants at 298 K, in kJ/mol", "methods_and_checks": ["Single points in def2-TZVPD in PySCF, on ωB97X-D3(BJ) structures (or in a few cases ωB97X-V's) that the learned potential OrbMol-v2 proposed, with harmonic thermal terms. Each is one reaction of free molecules in the gas, which was listed by rule, and the pair may react faster in another way. Against measurements on small molecules, ωB97M-V missed three of our five marks. Its reaction enthalpies are off by 7 kJ/mol on average (8%) in 27 cases with no transition metal, which passed, and by 20 (24%) in 14 with one, which missed. Its 16 rates of abstraction are off threefold on average, which passed. Its 12 other rates are off twentyfold, and their changes between like cases by 106%, which missed. The worst are its only two of transition metals: Ti(NMe2)4 with NH3 is ten million times too slow, for no known reason, and Fe(CO)4 with H2, which changes spin, 20,000 times too fast. Its 20 activation energies are off by 7 kJ/mol (42%), which missed. In that order CCSD(T), which lacks that Ti case, is off by 6%, 16%, elevenfold, eightfold and 21%. Four more cases have no calculated rate. Nearly all the rates are of silanes and germanes, and none is of Mo, W, Ru, Rh or Ir, nor of an exchange between centres, a silylation, an addition to an oxo or a transfer of O."], "members": [{"member": "MoH3Cl + H2 → MoH4 + HCl (MoH3Cl as a triplet) (MoH4 as a triplet)", "ωB97M-V": 134.7, "PW6B95-D3(BJ)": 140.9, "PBE0-D3(BJ)": 128.3, "r²SCAN-D4": 140.4}, {"member": "MoH3Cl + SiH4 → MoH4 + SiH3Cl (MoH3Cl as a triplet) (MoH4 as a triplet)", "ωB97M-V": 66.9, "PW6B95-D3(BJ)": 60.9, "PBE0-D3(BJ)": 52.6, "r²SCAN-D4": 63.4}], "agreement": {"margin": 4.0, "all methods": {"on_each_member's_sign": {"agree": 2, "disagree": 0}, "on_each_pair's_order": {"agree": 1, "disagree": 0}}, "PW6B95-D3(BJ) against ωB97M-V": {"on_each_member's_sign": {"agree": 2, "disagree": 0}, "on_each_pair's_order": {"agree": 1, "disagree": 0}, "mean_difference": 0.1, "mean_absolute_difference_as_percent_of_the_mean_size": 6.1, "mean_absolute_difference_in_changes_between_members_as_percent_of_their_mean_size": 18.0}, "PBE0-D3(BJ) against ωB97M-V": {"on_each_member's_sign": {"agree": 2, "disagree": 0}, "on_each_pair's_order": {"agree": 1, "disagree": 0}, "mean_difference": -10.3, "mean_absolute_difference_as_percent_of_the_mean_size": 10.3, "mean_absolute_difference_in_changes_between_members_as_percent_of_their_mean_size": 11.7}, "r²SCAN-D4 against ωB97M-V": {"on_each_member's_sign": {"agree": 2, "disagree": 0}, "on_each_pair's_order": {"agree": 1, "disagree": 0}, "mean_difference": 1.1, "mean_absolute_difference_as_percent_of_the_mean_size": 4.6, "mean_absolute_difference_in_changes_between_members_as_percent_of_their_mean_size": 13.6}}}]}